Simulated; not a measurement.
{"material": "P2₁/c Ba₂Bi₂O₅(100) on Ibam SiSe₂(110)", "family": "junctions of semiconductors and insulators", "design": {"substrate": "SiSe2", "film": "Ba2Bi2O5", "fit": 1}, "method": "One abrupt interface between two stoichiometric slabs in vacuum, at 0 K, with the film strained to the substrate. Each crystal was relaxed beforehand in r²SCAN+rVV10 in VASP. The learned potential PET-MAD ranked its faces and endings, and with D3 chose the arrangement, and but for a ferromagnet set the film's thinning and inner displacements and each slab's far face, which DFT holds as they are. r²SCAN+rVV10 in our DFT code (PAW, 480 eV, dipole correction) relaxed up to 6 Å on each side of the interface, and the same atoms of each slab alone, for up to three pairs of endings. The values are those of the pair with the highest work of separation less what its two cuts cost in the potential. Band edges are those of the unstrained bulk crystals in HSE06, plus any spin–orbit shift from r²SCAN in VASP, lined up by the atoms' potentials in each slab's middle, and followed to the interface along any field there.", "check_against_measurements": {"summary": "The valence offsets were compared with published measurements on 103 pairs, whatever face was measured, and the conduction offsets on 40, many of them derived from measured gaps. They were 0.91 and 0.93 eV off (root mean square). Half of the valence offsets were within 0.38 eV, but 19 missed by over 1 eV, and the worst by 3.9 eV. Sorted afterwards, those with a face that is said to be made neutral by a partly filled plane, or with a warning of a field, did no better than predicting no change, and those with a gap of over 6 eV were about 1.2 eV off. The work and the dipole are unchecked. About a fifth of the library was added after this comparison: most of its magnets, ordered alloys and semimetals, every crystal of over 24 atoms, and those with Pr, Nd or a noble gas.", "properties": {"valence offset": {"bar": "missed, with a mean error in a change of 0.92 eV, against a bar of 0.35 and 1.76 for predicting no change", "least_change_taken_as_resolved": "0.95 eV"}, "conduction offset": {"bar": "missed, with a mean error in a change of 0.70 eV, against a bar of 0.35 and 1.42 for predicting no change", "least_change_taken_as_resolved": "0.95 eV"}}}, "known_limit": "An outer plane is only partly filled on Ba₂Bi₂O₅(100) (which keeps O of a plane of O₂). Such a face's bare levels may be far from a real surface's, and so may the line-up where the crystals hardly bond. The comparison with measurements didn't count these among its partly filled polar planes. Our DFT code often warns that a k-mesh, which is shifted off Γ, lacks the crystal's symmetry. For 107 bulk crystals with that warning, the HSE06 gaps were within 0.1 eV of VASP's. Its effect on the slabs is untested.", "warnings": ["Nothing tests whether the two crystals would react, or whether this interface could be grown. Other faces, endings or oxygen contents can give very different values."], "substrate": {"formula": "SiSe2", "space_group": "Ibam", "lattice_lengths_A": [6.008, 9.642, 5.851], "face": "(110)", "cells_in_the_ending": 1, "outer_planes_before_relaxing": "Se, Se at 1.3 Å, Si₂ at 1.7 Å, Se at 2.2 Å", "hse06_gap_eV": 2.66, "spin_orbit_coupling_included": true, "bare_ionisation_energy_eV": 6.19, "bare_electron_affinity_eV": 3.53}, "film": {"formula": "Ba2Bi2O5", "space_group": "P2_1/c", "lattice_lengths_A": [7.339, 7.543, 6.07], "face": "(100)", "cells_in_the_ending": 1, "outer_planes_before_relaxing": "O, Bi₂ at 0.9 Å, O₄ at 2.2 Å, Ba₂ at 2.6 Å", "hse06_gap_eV": 2.73, "spin_orbit_coupling_included": true, "bare_ionisation_energy_eV": 5.46, "bare_electron_affinity_eV": 2.73}, "fit": "3 cells of Ba₂Bi₂O₅(100) on 4 of SiSe₂(110), with [001] along [001], in 132.9 Å² and 258 atoms; the film is strained by +0.4% and −3.6% in the plane and +1.4% along its normal", "values": {"valence_offset_eV": 0.8, "conduction_offset_eV": 0.88, "work_of_separation_J_per_m2": 0.2, "shortest_distance_across_A": 2.71, "interface_dipole_eV": 0.08, "alignment": "staggered (type II), with the lower conduction edge in SiSe₂ and the higher valence edge in Ba₂Bi₂O₅"}, "standard_errors": {}, "definitions": {"valence_offset_eV": "The film's valence edge less the substrate's.", "conduction_offset_eV": "The film's conduction edge less the substrate's.", "work_of_separation_J_per_m2": "The energy to part the interface into two relaxed slabs, with the film still strained.", "shortest_distance_across_A": "The shortest distance between an atom of the substrate and one of the film.", "interface_dipole_eV": "How far joining raises the film's levels against the substrate's, from where a common vacuum level puts them."}, "search": ["the learned potential PET-MAD, with D3's dispersion, relaxed 32 placings, and has a work of separation of 0.23 J/m² for this one", "SiSe₂ ends, before relaxing and in one cell of its face, in Se, Se at 1.3 Å, Si₂ at 1.7 Å, Se at 2.2 Å", "Ba₂Bi₂O₅ ends, before relaxing and in one cell of its face, in O, Bi₂ at 0.9 Å, O₄ at 2.2 Å, Ba₂ at 2.6 Å"], "other_endings": [], "bonding": "shortest distance across 2.71 Å (O–Se, the film's atom first); contacts within 1.17 times their covalent radii and 0.7 Å of both atoms' shortest: none", "structure": {"cell_A": [[5.851, 0.0, 0.0], [0.0, 22.72, 0.0], [0.0, 0.0, 56.0]], "symbols": "Se Se Si Si Se Se Se Se Si Si Se Se Se Se Si Si Se Se Se Se Si Si Se Se Se Se Si Si Se Se Se Se Si Si Se Se Se Se Si Si Se Se Se Se Si Si Se Se Se Se Si Si Se Se Se Se Si Si Se Se Se Se Si Si Se Se Se Se Si Si Se Se Se Se Si Si Se Se Se Se Si Si Se Se Se Se Si Si Se Se Se Se Si Si Se Se O Bi Bi O O O O Ba Ba Ba Ba O O O O Bi Bi O O Bi Bi O O O O Ba Ba Ba Ba O O O O Bi Bi O O Bi Bi O O O O Ba Ba Ba Ba O O O O Bi Bi O O Bi Bi O O O O Ba Ba Ba Ba O O O O Bi Bi O O Bi Bi O O O O Ba Ba Ba Ba O O O O Bi Bi O O Bi Bi O O O O Ba Ba Ba Ba O O O O Bi Bi O O Bi Bi O O O O Ba Ba Ba Ba O O O O Bi Bi O O Bi Bi O O O O Ba Ba Ba Ba O O O O Bi Bi O O Bi Bi O O O O Ba Ba Ba Ba O O O O Bi Bi O", "substrate_atoms": 96, "positions_from_the_learned_potential_A": [[5.83, 3.57, 7.04], [2.91, 5.56, 8.38], [4.37, 3.85, 8.76], [1.44, 3.85, 8.76], [2.9, 2.14, 9.11], [5.83, 4.13, 10.49], [0.0, 0.34, 12.16], [2.93, 2.37, 13.42], [4.39, 0.67, 13.88], [1.46, 0.67, 13.88], [0.0, 4.66, 14.33], [0.0, 1.01, 15.6], [2.93, 2.84, 17.25], [0.0, 4.87, 18.52], [1.46, 3.18, 18.98], [4.39, 3.18, 18.98], [0.0, 1.48, 19.43], [2.93, 3.51, 20.7], [5.63, 5.54, 22.76], [5.66, 1.66, 23.73], [1.27, 22.63, 23.91], [4.18, 22.64, 23.89], [2.66, 3.57, 24.42], [2.73, 22.63, 25.64], [2.91, 9.25, 7.04], [5.83, 11.24, 8.38], [1.44, 9.53, 8.76], [4.37, 9.53, 8.76], [5.83, 7.82, 9.11], [2.91, 9.81, 10.49], [2.93, 6.02, 12.16], [0.0, 8.05, 13.42], [1.46, 6.35, 13.88], [4.39, 6.35, 13.88], [2.93, 10.34, 14.33], [2.93, 6.69, 15.6], [0.0, 8.52, 17.25], [2.93, 10.55, 18.52], [4.39, 8.86, 18.98], [1.46, 8.86, 18.98], [2.93, 7.16, 19.43], [0.0, 9.19, 20.7], [3.04, 10.69, 22.64], [2.71, 7.06, 24.66], [4.14, 5.3, 24.47], [1.23, 5.34, 24.51], [0.12, 9.72, 24.94], [5.59, 5.05, 26.22], [5.83, 14.93, 7.04], [2.91, 16.92, 8.38], [4.37, 15.21, 8.76], [1.44, 15.21, 8.76], [2.9, 13.5, 9.11], [5.83, 15.49, 10.49], [0.0, 11.7, 12.16], [2.93, 13.73, 13.42], [4.39, 12.03, 13.88], [1.46, 12.03, 13.88], [0.0, 16.02, 14.33], [0.0, 12.37, 15.6], [2.93, 14.2, 17.25], [0.0, 16.23, 18.52], [1.46, 14.54, 18.98], [4.39, 14.54, 18.98], [0.0, 12.84, 19.43], [2.93, 14.87, 20.7], [5.57, 16.71, 22.42], [0.13, 12.97, 23.58], [1.59, 11.36, 24.26], [4.52, 11.35, 24.24], [2.62, 15.55, 24.7], [3.07, 12.05, 25.86], [2.91, 20.61, 7.04], [5.83, 22.6, 8.38], [1.44, 20.89, 8.76], [4.37, 20.89, 8.76], [5.83, 19.18, 9.11], [2.91, 21.17, 10.49], [2.93, 17.38, 12.16], [0.0, 19.41, 13.42], [1.46, 17.71, 13.88], [4.39, 17.71, 13.88], [2.93, 21.7, 14.33], [2.93, 18.05, 15.6], [0.0, 19.88, 17.25], [2.93, 21.91, 18.52], [4.39, 20.22, 18.98], [1.46, 20.22, 18.98], [2.93, 18.52, 19.43], [0.0, 20.55, 20.7], [2.72, 22.52, 22.15], [2.63, 18.87, 23.55], [4.07, 17.19, 24.07], [1.18, 17.21, 24.11], [5.64, 20.93, 24.21], [5.52, 17.73, 25.76], [5.79, 18.73, 48.96], [5.04, 13.32, 48.39], [1.97, 11.49, 48.56], [2.06, 17.57, 47.14], [5.02, 15.06, 47.12], [0.96, 12.89, 47.25], [3.75, 12.47, 47.0], [5.1, 17.57, 46.76], [2.27, 15.06, 46.62], [2.29, 11.25, 44.78], [5.2, 13.88, 44.74], [0.78, 16.3, 44.35], [3.69, 16.38, 44.39], [5.26, 11.34, 44.36], [2.28, 13.78, 44.31], [2.48, 15.37, 43.01], [5.41, 17.35, 43.01], [1.39, 18.26, 42.06], [4.32, 14.46, 42.06], [0.3, 13.57, 41.11], [3.22, 11.59, 41.12], [3.37, 17.58, 39.79], [0.44, 15.14, 39.78], [2.02, 12.63, 39.75], [4.94, 12.52, 39.76], [0.54, 17.69, 39.39], [3.46, 15.04, 39.39], [3.55, 11.26, 37.43], [0.63, 13.9, 37.42], [2.07, 16.31, 37.05], [4.99, 16.42, 37.06], [0.72, 11.36, 37.03], [3.64, 13.8, 37.02], [3.79, 15.37, 35.7], [0.86, 17.35, 35.7], [2.69, 18.26, 34.75], [5.62, 14.46, 34.75], [1.6, 13.57, 33.8], [4.52, 11.59, 33.8], [4.71, 17.58, 32.49], [1.74, 15.13, 32.46], [3.32, 12.61, 32.44], [0.39, 12.51, 32.47], [1.83, 17.66, 32.05], [4.73, 15.04, 32.01], [4.75, 11.25, 30.17], [1.92, 13.77, 30.06], [3.27, 16.24, 29.84], [0.21, 16.65, 29.52], [2.03, 11.28, 29.71], [5.0, 13.75, 29.7], [5.07, 15.2, 28.23], [2.01, 17.07, 28.42], [1.25, 14.88, 27.82], [5.79, 11.15, 48.96], [5.04, 5.74, 48.39], [1.97, 3.91, 48.56], [2.06, 10.0, 47.14], [5.02, 7.48, 47.12], [0.96, 5.32, 47.25], [3.75, 4.9, 47.0], [5.1, 9.99, 46.76], [2.27, 7.49, 46.62], [2.29, 3.68, 44.78], [5.2, 6.31, 44.74], [0.78, 8.73, 44.35], [3.69, 8.81, 44.39], [5.26, 3.76, 44.36], [2.28, 6.2, 44.31], [2.48, 7.8, 43.01], [5.41, 9.78, 43.01], [1.39, 10.69, 42.06], [4.32, 6.89, 42.06], [0.3, 5.99, 41.11], [3.22, 4.02, 41.12], [3.37, 10.01, 39.79], [0.44, 7.57, 39.78], [2.02, 5.06, 39.75], [4.94, 4.95, 39.76], [0.54, 10.11, 39.39], [3.46, 7.47, 39.39], [3.55, 3.68, 37.43], [0.63, 6.33, 37.42], [2.07, 8.74, 37.05], [4.99, 8.84, 37.06], [0.72, 3.78, 37.03], [3.64, 6.22, 37.02], [3.79, 7.8, 35.7], [0.86, 9.78, 35.7], [2.69, 10.69, 34.75], [5.62, 6.89, 34.75], [1.6, 5.99, 33.8], [4.52, 4.02, 33.8], [4.72, 9.99, 32.5], [1.74, 7.55, 32.46], [3.32, 5.04, 32.44], [0.38, 4.93, 32.47], [1.82, 10.1, 32.05], [4.73, 7.48, 32.02], [4.74, 3.72, 30.17], [1.92, 6.24, 30.07], [3.3, 8.69, 29.85], [0.24, 9.09, 29.61], [2.0, 3.73, 29.71], [4.97, 6.21, 29.68], [5.07, 7.71, 28.27], [2.0, 9.52, 28.44], [1.26, 7.37, 27.87], [5.79, 3.58, 48.96], [5.04, 20.89, 48.39], [1.97, 19.06, 48.56], [2.06, 2.42, 47.14], [5.02, 22.63, 47.12], [0.96, 20.46, 47.25], [3.75, 20.05, 47.0], [5.1, 2.42, 46.76], [2.27, 22.64, 46.62], [2.29, 18.82, 44.78], [5.2, 21.45, 44.74], [0.78, 1.16, 44.35], [3.69, 1.23, 44.39], [5.26, 18.91, 44.36], [2.28, 21.35, 44.31], [2.48, 0.23, 43.01], [5.41, 2.21, 43.01], [1.39, 3.11, 42.06], [4.32, 22.04, 42.06], [0.3, 21.14, 41.11], [3.22, 19.16, 41.12], [3.37, 2.43, 39.79], [0.44, 22.72, 39.78], [2.02, 20.2, 39.75], [4.94, 20.09, 39.76], [0.54, 2.54, 39.39], [3.46, 22.61, 39.39], [3.55, 18.83, 37.43], [0.63, 21.47, 37.42], [2.07, 1.16, 37.05], [4.99, 1.27, 37.06], [0.72, 18.93, 37.03], [3.64, 21.37, 37.02], [3.79, 0.23, 35.7], [0.86, 2.21, 35.7], [2.69, 3.11, 34.75], [5.62, 22.04, 34.75], [1.6, 21.14, 33.8], [4.52, 19.16, 33.8], [4.71, 2.42, 32.5], [1.75, 22.7, 32.45], [3.32, 20.18, 32.44], [0.39, 20.09, 32.46], [1.81, 2.52, 32.06], [4.73, 22.61, 32.03], [4.75, 18.83, 30.14], [1.91, 21.35, 30.05], [3.26, 1.14, 29.8], [0.2, 1.52, 29.63], [2.01, 18.84, 29.67], [4.92, 21.35, 29.68], [5.02, 0.15, 28.29], [1.94, 2.01, 28.44], [1.19, 22.51, 27.86]], "relaxed_positions_A": [[5.83, 3.57, 7.04], [2.91, 5.56, 8.38], [4.37, 3.85, 8.76], [1.44, 3.85, 8.76], [2.9, 2.14, 9.11], [5.83, 4.13, 10.49], [0.0, 0.34, 12.16], [2.93, 2.37, 13.42], [4.39, 0.67, 13.88], [1.46, 0.67, 13.88], [0.0, 4.66, 14.33], [0.0, 1.01, 15.6], [2.93, 2.84, 17.25], [0.0, 4.87, 18.52], [1.46, 3.18, 18.98], [4.39, 3.18, 18.98], [0.0, 1.48, 19.43], [2.93, 3.51, 20.7], [5.65, 5.56, 22.77], [5.68, 1.65, 23.64], [1.29, 22.63, 23.89], [4.19, 22.64, 23.87], [2.68, 3.56, 24.42], [2.75, 22.66, 25.63], [2.91, 9.25, 7.04], [5.83, 11.24, 8.38], [1.44, 9.53, 8.76], [4.37, 9.53, 8.76], [5.83, 7.82, 9.11], [2.91, 9.81, 10.49], [2.93, 6.02, 12.16], [0.0, 8.05, 13.42], [1.46, 6.35, 13.88], [4.39, 6.35, 13.88], [2.93, 10.34, 14.33], [2.93, 6.69, 15.6], [0.0, 8.52, 17.25], [2.93, 10.55, 18.52], [4.39, 8.86, 18.98], [1.46, 8.86, 18.98], [2.93, 7.16, 19.43], [0.0, 9.19, 20.7], [3.03, 10.76, 22.68], [2.73, 7.05, 24.67], [4.16, 5.29, 24.48], [1.24, 5.33, 24.53], [0.11, 9.77, 24.99], [5.6, 5.02, 26.23], [5.83, 14.93, 7.04], [2.91, 16.92, 8.38], [4.37, 15.21, 8.76], [1.44, 15.21, 8.76], [2.9, 13.5, 9.11], [5.83, 15.49, 10.49], [0.0, 11.7, 12.16], [2.93, 13.73, 13.42], [4.39, 12.03, 13.88], [1.46, 12.03, 13.88], [0.0, 16.02, 14.33], [0.0, 12.37, 15.6], [2.93, 14.2, 17.25], [0.0, 16.23, 18.52], [1.46, 14.54, 18.98], [4.39, 14.54, 18.98], [0.0, 12.84, 19.43], [2.93, 14.87, 20.7], [5.6, 16.72, 22.41], [0.12, 13.02, 23.67], [1.58, 11.4, 24.32], [4.5, 11.39, 24.29], [2.65, 15.55, 24.68], [3.06, 12.09, 25.92], [2.91, 20.61, 7.04], [5.83, 22.6, 8.38], [1.44, 20.89, 8.76], [4.37, 20.89, 8.76], [5.83, 19.18, 9.11], [2.91, 21.17, 10.49], [2.93, 17.38, 12.16], [0.0, 19.41, 13.42], [1.46, 17.71, 13.88], [4.39, 17.71, 13.88], [2.93, 21.7, 14.33], [2.93, 18.05, 15.6], [0.0, 19.88, 17.25], [2.93, 21.91, 18.52], [4.39, 20.22, 18.98], [1.46, 20.22, 18.98], [2.93, 18.52, 19.43], [0.0, 20.55, 20.7], [2.73, 22.49, 22.12], [2.65, 18.87, 23.55], [4.1, 17.2, 24.06], [1.2, 17.2, 24.1], [5.66, 20.93, 24.23], [5.55, 17.71, 25.76], [5.78, 18.73, 48.94], [5.03, 13.32, 48.37], [1.96, 11.49, 48.53], [2.04, 17.57, 47.12], [5.01, 15.06, 47.09], [0.95, 12.89, 47.23], [3.74, 12.47, 46.98], [5.09, 17.57, 46.73], [2.26, 15.06, 46.59], [2.28, 11.25, 44.76], [5.19, 13.88, 44.71], [0.77, 16.3, 44.33], [3.67, 16.38, 44.37], [5.25, 11.34, 44.34], [2.27, 13.78, 44.29], [2.47, 15.37, 42.99], [5.4, 17.35, 42.99], [1.37, 18.26, 42.04], [4.31, 14.46, 42.04], [0.29, 13.57, 41.09], [3.21, 11.59, 41.09], [3.36, 17.58, 39.77], [0.43, 15.14, 39.76], [2.01, 12.63, 39.73], [4.93, 12.52, 39.74], [0.53, 17.69, 39.36], [3.45, 15.04, 39.37], [3.54, 11.26, 37.41], [0.61, 13.9, 37.4], [2.06, 16.31, 37.03], [4.98, 16.42, 37.04], [0.71, 11.36, 37.0], [3.63, 13.8, 37.0], [3.77, 15.37, 35.68], [0.85, 17.35, 35.67], [2.68, 18.26, 34.72], [5.61, 14.46, 34.73], [1.59, 13.57, 33.78], [4.51, 11.59, 33.78], [4.72, 17.57, 32.48], [1.74, 15.13, 32.44], [3.32, 12.6, 32.4], [0.38, 12.52, 32.43], [1.81, 17.67, 32.05], [4.72, 15.03, 32.0], [4.75, 11.26, 30.18], [1.92, 13.77, 30.05], [3.28, 16.23, 29.8], [0.2, 16.64, 29.49], [2.03, 11.28, 29.7], [5.01, 13.74, 29.68], [5.07, 15.19, 28.21], [2.0, 17.07, 28.4], [1.26, 14.89, 27.79], [5.78, 11.15, 48.94], [5.03, 5.74, 48.37], [1.96, 3.91, 48.53], [2.04, 10.0, 47.12], [5.01, 7.48, 47.09], [0.95, 5.32, 47.23], [3.74, 4.9, 46.98], [5.09, 9.99, 46.73], [2.26, 7.49, 46.59], [2.28, 3.68, 44.76], [5.19, 6.31, 44.71], [0.77, 8.73, 44.33], [3.67, 8.81, 44.37], [5.25, 3.76, 44.34], [2.27, 6.2, 44.29], [2.47, 7.8, 42.99], [5.4, 9.78, 42.99], [1.37, 10.69, 42.04], [4.31, 6.89, 42.04], [0.29, 5.99, 41.09], [3.21, 4.02, 41.09], [3.36, 10.01, 39.77], [0.43, 7.57, 39.76], [2.01, 5.06, 39.73], [4.93, 4.95, 39.74], [0.53, 10.11, 39.36], [3.45, 7.47, 39.37], [3.54, 3.68, 37.41], [0.61, 6.33, 37.4], [2.06, 8.74, 37.03], [4.98, 8.84, 37.04], [0.71, 3.78, 37.0], [3.63, 6.22, 37.0], [3.77, 7.8, 35.68], [0.85, 9.78, 35.67], [2.68, 10.69, 34.72], [5.61, 6.89, 34.73], [1.59, 5.99, 33.78], [4.51, 4.02, 33.78], [4.71, 9.99, 32.49], [1.74, 7.56, 32.45], [3.31, 5.02, 32.4], [0.37, 4.95, 32.43], [1.8, 10.1, 32.06], [4.72, 7.47, 32.02], [4.74, 3.72, 30.18], [1.91, 6.23, 30.07], [3.3, 8.68, 29.82], [0.23, 9.08, 29.61], [2.0, 3.73, 29.71], [4.95, 6.2, 29.66], [5.06, 7.71, 28.27], [1.99, 9.52, 28.44], [1.25, 7.37, 27.85], [5.78, 3.58, 48.94], [5.03, 20.89, 48.37], [1.96, 19.06, 48.53], [2.04, 2.42, 47.12], [5.01, 22.63, 47.09], [0.95, 20.46, 47.23], [3.74, 20.05, 46.98], [5.09, 2.42, 46.73], [2.26, 22.64, 46.59], [2.28, 18.82, 44.76], [5.19, 21.45, 44.71], [0.77, 1.16, 44.33], [3.67, 1.23, 44.37], [5.25, 18.91, 44.34], [2.27, 21.35, 44.29], [2.47, 0.23, 42.99], [5.4, 2.21, 42.99], [1.37, 3.11, 42.04], [4.31, 22.04, 42.04], [0.29, 21.14, 41.09], [3.21, 19.16, 41.09], [3.36, 2.43, 39.77], [0.43, 22.72, 39.76], [2.01, 20.2, 39.73], [4.93, 20.09, 39.74], [0.53, 2.54, 39.36], [3.45, 22.61, 39.37], [3.54, 18.83, 37.41], [0.61, 21.47, 37.4], [2.06, 1.16, 37.03], [4.98, 1.27, 37.04], [0.71, 18.93, 37.0], [3.63, 21.37, 37.0], [3.77, 0.23, 35.68], [0.85, 2.21, 35.67], [2.68, 3.11, 34.72], [5.61, 22.04, 34.73], [1.59, 21.14, 33.78], [4.51, 19.16, 33.78], [4.71, 2.42, 32.49], [1.75, 22.7, 32.44], [3.31, 20.17, 32.4], [0.38, 20.1, 32.43], [1.8, 2.52, 32.07], [4.71, 22.61, 32.03], [4.75, 18.82, 30.15], [1.9, 21.34, 30.05], [3.27, 1.13, 29.79], [0.21, 1.51, 29.62], [2.02, 18.83, 29.67], [4.93, 21.34, 29.68], [5.03, 0.14, 28.29], [1.94, 2.0, 28.44], [1.2, 22.51, 27.85]], "largest_force_eV_per_A": 0.055}, "run_times": ["structure search with the learned potential PET-MAD and D3 (258 atoms): 624 s on 16 vCPUs (AMD EPYC).", "r²SCAN+rVV10 potentials and edges of a bulk crystal in our DFT code, 2 runs (6 to 18 atoms): 6 to 12 s each on 16 vCPUs (AMD EPYC, Intel Xeon).", "HSE06 band edges of a bulk crystal in our DFT code (6 atoms): 11 s on 16 vCPUs (AMD EPYC).", "HSE06 band edges of a bulk crystal in our DFT code (18 atoms): 12 s on 60 vCPUs (AMD EPYC).", "r²SCAN+rVV10 relaxation of a slab in our DFT code (258 atoms): 981 s on 60 vCPUs (AMD EPYC).", "r²SCAN+rVV10 single point of a slab in our DFT code (258 atoms): 321 s on 60 vCPUs (AMD EPYC).", "r²SCAN+rVV10 relaxation of a slab in our DFT code, 2 runs (96 to 162 atoms): 228 to 506 s each on 16 vCPUs (AMD EPYC, Intel Xeon).", "r²SCAN+rVV10 single point of a slab in our DFT code, 2 runs (96 to 162 atoms): 91 to 217 s each on 16 vCPUs (AMD EPYC)."]}